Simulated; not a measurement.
{"property": "migration barrier, by several methods", "host": "GaAs", "host_structure": "zinc-blende", "defect": "interstitial Ru", "charge": 0, "unpaired_electrons": 2, "definition": "The highest point of the lowest path that was found on which the guest can travel without end in at least one direction, counted from the defect's lowest form (a form is a relaxed local minimum), at a fixed charge and spin. As for diffusion in equilibrium, the path needn't pass through that form, though a guest that starts there has to get out of it first. The guest may take a host atom's site while that atom stays beside it (within 3.3 Å for the lowest form, unless the path has a lower one, and about 4.7 Å on the way, or 0.3 Å more in the larger cell). It leaves out the energy to form the defect, and any trapping at others. That path is r²SCAN's, for travel in all three dimensions. A rough first look in r²SCAN tried the charges +2, +1 and 0. This one was taken as the lowest of those over part of the gap. It needn't be the stable one at a given Fermi level.", "in_every_method": "The structures are r²SCAN's, in fixed supercells on the host's r²SCAN lattice, and the other methods' values are at those. A method shares the doubts of those that it builds on. There is no zero-point, thermal or spin–orbit term, and the two functionals have no added dispersion term. The number of unpaired electrons is held.", "check_against_measurements": "The measured barriers were of guests and vacancies, mostly in silicon, all under 2.1 eV, and none of a halogen. RPA+ and CCSD(T) came no nearer than r²SCAN. The search can miss a lower form or path, which no later method would mend, and a measured barrier can include trapping or be along a harder direction.", "methods": [{"method": "r²SCAN", "program": "dft", "how": "Plane-wave PAW DFT, on the host's r²SCAN lattice, with the supercell fixed and all atoms free. Forms were relaxed from many starts and joined by climbing-image elastic bands, in r²SCAN at 420 eV, in 64 sites with 2×2×2 k-points. The search then went on from its low forms and hops in 216 sites with one mean-value k-point. In all it took 140 relaxations and 100 bands in r²SCAN. r²SCAN's barrier is from single points on the deciding structures, at 520 eV with 2×2×2 k-points. Those runs were made earlier, and aren't among the times below.", "known_error": "It missed 20 measured barriers in covalent semiconductors by 0.11 eV on average (at worst 0.75 too low).", "doubts": ["Some of these results are doubtful; see the notes after them."], "barrier_eV": 0.88, "notes_on_the_results": {"doubts": ["The search reached its limit of time before it had tried every likely hop, so a lower path is likelier than usual."]}}, {"method": "HSE06", "program": "dft", "how": "r²SCAN's value, plus the change from r²SCAN to HSE06 in self-consistent single points, in 64 sites at 520 eV with 2×2×2 k-points.", "known_error": "It missed 20 measured barriers in covalent semiconductors by 0.14 eV on average (at worst 0.76 too low).", "barrier_eV": 0.92}, {"method": "RPA+ on r²SCAN's orbitals", "program": "dft", "how": "r²SCAN's value, plus the change from r²SCAN to exact exchange with random-phase correlation and a local short-range correction, evaluated once on r²SCAN's orbitals. That is for the whole cell of 64 sites at 500 eV, without the cores' correlation, at the one k-point (½, ½, 0).", "known_error": "It missed 19 measured barriers in covalent semiconductors by 0.11 eV on average (at worst 0.78 too low). Another k-point moved its change by up to 0.24 eV in a test with a small gap, and by 0.03 or less in four others.", "barrier_eV": 0.87, "each_run_with_its_scf": ["74.6 minutes on 60 vCPUs, with 34 GiB", "52.6 minutes on 60 vCPUs, with 34 GiB"]}, {"method": "RPA+ on HSE06's orbitals", "program": "dft", "how": "HSE06's value, plus the change from HSE06 to exact exchange with random-phase correlation and a local short-range correction, evaluated once on HSE06's orbitals. That is for the whole cell of 64 sites at 500 eV, without the cores' correlation, at the one k-point (½, ½, 0).", "known_error": "It missed 20 measured barriers in covalent semiconductors by 0.11 eV on average (at worst 0.77 too low). Other k-points moved its change by up to 0.05 eV in five hops in Si and Ge.", "barrier_eV": 0.89, "each_run_with_its_scf": ["74.6 minutes on 60 vCPUs, with 48 GiB", "33.1 minutes on 60 vCPUs, with 48 GiB"]}, {"method": "CCSD(T) embedded in RPA+", "program": "dft", "how": "The value in RPA+ on HSE06's orbitals, plus the change when coupled cluster with singles, doubles and perturbative triples replaces it for a region around the defect, in the same cell and at the same k-point. It keeps about 8 to 11 virtual natural orbitals for each occupied one, with an MP2 correction for more. The rest of the crystal stays in RPA+.", "known_error": "It missed 20 measured barriers in covalent semiconductors by 0.11 eV on average (at worst 0.73 too low). A larger region or more virtual orbitals moved it by up to 0.03 eV in five simple closed-shell hops.", "why_null": "It wasn't run, since a region of whole shells, with all the nearest neighbours of the atoms that change, would have over about 33 occupied orbitals, the limit that was set for these machines' memory.", "barrier_eV": null}], "structures": {"about": "r²SCAN's places in the smaller cell, in Å, of the atoms near the change, at the minimum and then at the saddle, where like atoms are paired by nearness. The saddle needn't lie beside the minimum, so the arrows needn't show a single hop, and an atom's periodic image may be nearer to the guest than the place that is shown.", "unit_cell_ang": [[5.667, 0.0, 0.0], [0.0, 5.667, 0.0], [0.0, 0.0, 5.667]], "supercell_ang": [[0.0, -11.334, 0.0], [-11.334, 0.0, 0.0], [0.0, 0.0, -11.334]], "atoms": ["Ru 0.00 0.00 0.00 → 0.66 -0.66 -0.23", "Ga 1.46 -1.46 1.47 → 1.56 -1.55 1.70", "As 0.00 -2.86 0.00 → -0.12 -2.96 -0.07", "As 2.86 0.01 0.00 → 2.97 0.13 -0.07", "Ga -1.47 -1.46 -1.46 → -1.55 -1.47 -1.45", "Ga 1.46 1.47 -1.46 → 1.48 1.56 -1.45", "Ga -1.46 1.47 1.47 → -1.34 1.35 1.33", "As 0.00 0.01 -2.86 → 0.00 0.01 -2.81", "As -2.87 0.01 0.01 → -2.89 0.00 -0.02", "As 0.00 0.01 2.87 → 0.02 -0.01 2.87", "As 0.00 2.87 0.00 → 0.01 2.90 -0.02"]}, "run_times": ["r²SCAN single point, in the DFT code, 2 runs (65 atoms): 65 to 90 s each on 16 vCPUs (AMD EPYC).", "HSE06 single point, in the DFT code, 2 runs (65 atoms): 413 to 726 s each on 16 vCPUs (AMD EPYC).", "RPA+ single point on r²SCAN's orbitals, in the DFT code, 2 runs (65 atoms): 3,159 to 4,480 s each on 60 vCPUs (Intel Xeon).", "RPA+ single point on HSE06's orbitals, in the DFT code, 2 runs (65 atoms): 1,987 to 4,479 s each on 60 vCPUs (AMD EPYC, Intel Xeon)."]}